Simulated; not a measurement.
{"material": "P6₃mc CdS(10-10) on R-3m RbLaSe₂(10-11)", "family": "junctions of semiconductors and insulators", "design": {"substrate": "RbLaSe2", "film": "CdS", "fit": 1}, "method": "One abrupt interface between two stoichiometric slabs in vacuum, at 0 K, with the film strained to the substrate. Indices are on the axes of each space group's standard setting. Each crystal was relaxed beforehand in r²SCAN+rVV10 in VASP. The learned potential PET-MAD ranked its faces and endings, and with D3 chose the arrangement, and but for magnetic metals and some other magnets set the film's thinning and inner displacements and each slab's far face, which DFT holds as they are. r²SCAN+rVV10 in our DFT code (PAW, 480 eV, dipole correction) relaxed up to 6 Å on each side of the interface, and the same atoms of each slab alone, for up to three pairs of endings. The values are those of the pair with the highest work of separation less the cost of its two cuts, which is the potential's less what the bare slabs gain in DFT. Band edges are those of the unstrained bulk crystals in HSE06, plus any spin–orbit shift from r²SCAN in VASP, lined up by the atoms' potentials in each slab's middle, and followed to the interface along any field there.", "check_against_measurements": {"summary": "The valence offsets were compared with published measurements on 103 pairs, whatever face was measured, and the conduction offsets on 40, many of them derived from measured gaps. They were 0.91 and 0.93 eV off (root mean square). Half of the valence offsets were within 0.38 eV, but 19 missed by over 1 eV, and the worst by 3.9 eV. Sorted afterwards, those with a face that is said to be made neutral by a partly filled plane, or with a warning of a field, did no better than predicting no change, and those with a gap of over 6 eV were about 1.2 eV off. The work and the dipole are unchecked. About a fifth of the library was added after this comparison: most of its magnets, ordered alloys and semimetals, every crystal of over 24 atoms, and those with Pr, Nd or a noble gas.", "properties": {"valence offset": {"bar": "missed, with a mean error in a change of 0.92 eV, against a bar of 0.35 and 1.76 for predicting no change", "least_change_taken_as_resolved": "0.95 eV"}, "conduction offset": {"bar": "missed, with a mean error in a change of 0.70 eV, against a bar of 0.35 and 1.42 for predicting no change", "least_change_taken_as_resolved": "0.95 eV"}}}, "known_limit": "Our DFT code often warns that a k-mesh, which is shifted off Γ, lacks the crystal's symmetry. For 107 bulk crystals with that warning, the HSE06 gaps were within 0.1 eV of VASP's. Its effect on the slabs is untested.", "warnings": ["Nothing tests how far the two crystals would react in time, or whether this interface could be grown. Other faces, endings or oxygen contents can give very different values."], "caution": "Some of these results are doubtful; see the notes after them.", "substrate": {"formula": "RbLaSe2", "space_group": "R-3m", "lattice_lengths_A": [4.443, 4.443, 23.658], "face": "(10-11)", "cells_in_the_ending": 2, "outer_planes_before_relaxing": "Rb, Se₂ at 0.9 Å, La₂ at 1.9 Å, Se₂ at 2.9 Å", "on_the_relaxed_bare_face": "each element's outermost atom lies at a depth of 0.0 Å for Rb, 0.9 Å for Se and 2.0 Å for La", "hse06_gap_eV": 2.87, "r2scan_rvv10_gap_without_spin_orbit_coupling_eV": 2.58, "spin_orbit_coupling_included": true, "bare_ionisation_energy_eV": 4.77, "bare_electron_affinity_eV": 1.9}, "film": {"formula": "CdS", "space_group": "P6_3mc", "lattice_lengths_A": [4.149, 4.149, 6.761], "face": "(10-10)", "cells_in_the_ending": 1, "outer_planes_before_relaxing": "CdS, CdS at 1.2 Å", "on_the_relaxed_bare_face": "each element's outermost atom lies at a depth of 0.0 Å for S and 0.7 Å for Cd", "note": "The lattice lengths are the unstrained crystal's, and the bare levels the strained film's.", "hse06_gap_eV": 2.19, "r2scan_rvv10_gap_without_spin_orbit_coupling_eV": 1.59, "spin_orbit_coupling_included": true, "bare_ionisation_energy_eV": 6.74, "bare_electron_affinity_eV": 4.55}, "fit": "5 cells of CdS(10-10) on 4 of RbLaSe₂(10-11), with [1-213] along [01-1-1], in 142.0 Å² and 200 atoms; the film is strained by +4.8% and −3.4% in the plane and −0.7% along its normal", "values": {"valence_offset_eV": -0.37, "conduction_offset_eV": -1.05, "work_of_separation_J_per_m2": 0.45, "shortest_distance_across_A": 2.66, "interface_dipole_eV": 1.6, "alignment": "staggered (type II), with the lower conduction edge in CdS and the higher valence edge in RbLaSe₂"}, "standard_errors": {}, "definitions": {"valence_offset_eV": "The film's valence edge less the substrate's.", "conduction_offset_eV": "The film's conduction edge less the substrate's.", "work_of_separation_J_per_m2": "The energy to part the interface into two relaxed slabs, with the film still strained.", "shortest_distance_across_A": "The shortest distance between an atom of the substrate and one of the film.", "interface_dipole_eV": "How far joining raises the film's levels against the substrate's, from where a common vacuum level puts them."}, "search": ["the learned potential PET-MAD, with D3's dispersion, relaxed 32 placings, and has a work of separation of 0.48 J/m² for this one", "RbLaSe₂(10-11) is made neutral by a partly filled outer plane, and ends, before relaxing and in 2 cells of its face, in Rb, Se₂ at 0.9 Å, La₂ at 1.9 Å, Se₂ at 2.9 Å", "CdS ends, before relaxing and in one cell of its face, in CdS, CdS at 1.2 Å"], "other_endings": [], "bonding": "shortest distance across 2.66 Å (Cd–Se, the film's atom first); contacts within 1.17 times their covalent radii and 0.7 Å of both atoms' shortest: Cd–Se 2.1 per nm² at 2.66–2.70 Å, S–Rb 3.5 per nm² at 3.11–3.55 Å, S–La 2.1 per nm² at 3.19–3.56 Å, Cd–Rb 1.4 per nm² at 3.39–3.43 Å", "structure": {"cell_A": [[-2.221, 7.99, 0.0], [-15.55, -7.99, 0.0], [0.0, 0.0, 53.76]], "symbols": "Rb Se Se La La Se Se Rb Rb Se Se La La Se Se Rb Rb Se Se La La Se Se Rb Rb Se Se La La Se Se Rb Rb Se Se La La Se Se Rb Rb Se Se La La Se Se Rb Rb Se Se La La Se Se Rb Rb Se Se La La Se Se Rb Rb Se Se La La Se Se Rb Rb Se Se La La Se Se Rb Cd S Cd S Cd S Cd S Cd S Cd S Cd S Cd S Cd S Cd S Cd S Cd S Cd S Cd S Cd S Cd S Cd S Cd S Cd S Cd S Cd S Cd S Cd S Cd S Cd S Cd S Cd S Cd S Cd S Cd S Cd S Cd S Cd S Cd S Cd S Cd S Cd S Cd S Cd S Cd S Cd S Cd S Cd S Cd S Cd S Cd S Cd S Cd S Cd S Cd S Cd S Cd S Cd S Cd S Cd S Cd S Cd S Cd S Cd S Cd S", "substrate_atoms": 80, "positions_from_the_learned_potential_A": [[-4.48, 5.14, 7.17], [-2.26, 7.45, 8.09], [-4.4, -0.47, 8.06], [-6.68, 0.95, 9.17], [-2.2, 1.04, 9.22], [-4.47, 2.96, 10.02], [-8.86, 2.89, 10.06], [-2.17, 5.42, 10.87], [-6.71, 5.44, 10.86], [-6.65, -0.03, 11.91], [-2.23, -0.03, 11.92], [-4.44, 1.83, 12.85], [-8.89, 1.83, 12.85], [-2.22, 3.63, 13.85], [-6.66, 3.63, 13.85], [-6.66, -1.85, 14.75], [-4.44, 6.14, 14.75], [-4.44, 0.65, 15.64], [-8.89, 0.65, 15.64], [-2.22, 2.45, 16.65], [-6.66, 2.45, 16.65], [-8.89, 4.25, 17.65], [-4.44, 4.25, 17.65], [-4.44, -1.24, 18.54], [-2.22, 6.75, 18.54], [-2.22, 1.27, 19.44], [-6.66, 1.27, 19.44], [-8.89, 3.03, 20.49], [-4.41, 3.07, 20.46], [-6.67, 4.81, 21.46], [-2.23, 4.88, 21.47], [-2.13, -0.57, 22.28], [-6.67, -0.69, 22.4], [-8.93, 1.79, 23.19], [-4.28, 1.87, 23.19], [-6.56, 3.46, 24.13], [-2.16, 3.96, 24.4], [-4.66, 5.56, 24.95], [-6.52, -3.16, 25.41], [-4.83, -0.35, 25.62], [-11.14, -2.85, 7.17], [-8.93, -0.54, 8.09], [-13.28, -0.47, 8.06], [-15.57, 0.95, 9.17], [-11.09, 1.04, 9.22], [-11.14, -5.03, 10.02], [-15.52, -5.1, 10.06], [-8.84, -2.57, 10.87], [-13.37, -2.55, 10.86], [-15.54, -0.03, 11.91], [-11.12, -0.03, 11.92], [-13.33, 1.83, 12.85], [-15.55, -6.16, 12.85], [-8.89, -4.36, 13.85], [-13.33, -4.36, 13.85], [-15.55, -1.85, 14.75], [-11.11, -1.85, 14.75], [-13.33, 0.65, 15.64], [-15.55, -7.34, 15.64], [-11.11, 2.45, 16.65], [-13.33, -5.54, 16.65], [-15.55, -3.74, 17.65], [-11.11, -3.74, 17.65], [-13.33, -1.24, 18.54], [-8.89, -1.24, 18.54], [-11.11, 1.27, 19.44], [-13.33, -6.72, 19.44], [-15.58, -4.92, 20.47], [-11.09, -4.92, 20.42], [-13.34, -3.11, 21.35], [-8.87, -3.16, 21.54], [-11.09, -0.6, 22.24], [-15.64, -0.55, 22.36], [-15.63, -6.01, 23.25], [-13.33, 1.91, 23.13], [-13.38, -4.25, 24.05], [-8.95, -4.34, 24.32], [-11.19, -2.46, 24.94], [-15.38, -2.5, 25.01], [-13.19, -0.04, 25.68], [-1.74, 4.26, 45.86], [-2.8, -0.58, 46.59], [-0.93, 0.58, 45.38], [-16.92, -1.33, 45.25], [-3.39, 2.92, 42.83], [-4.28, -2.11, 42.93], [-2.32, -1.04, 41.72], [-2.76, 5.12, 41.73], [-2.1, 4.55, 39.34], [-2.98, -0.47, 39.33], [-0.99, 0.55, 38.15], [-16.97, -1.28, 38.16], [-3.43, 2.95, 35.77], [-4.31, -2.07, 35.76], [-2.32, -1.04, 34.58], [-2.76, 5.12, 34.59], [-2.1, 4.55, 32.2], [-2.98, -0.47, 32.2], [-0.97, 0.5, 30.99], [-16.92, -1.32, 30.94], [-3.54, 2.77, 28.63], [-4.29, -1.82, 28.67], [-4.19, 6.34, 27.52], [-2.33, 4.65, 27.48], [-4.41, 1.07, 45.86], [-7.69, 4.22, 46.59], [-5.82, 5.37, 45.38], [-4.04, 3.47, 45.25], [-6.05, -0.27, 42.83], [-9.17, 2.69, 42.93], [-7.21, 3.75, 41.72], [-5.42, 1.92, 41.73], [-4.77, 1.35, 39.34], [-7.87, 4.32, 39.33], [-5.87, 5.35, 38.15], [-4.09, 3.52, 38.16], [-6.1, -0.25, 35.77], [-9.2, 2.72, 35.76], [-7.21, 3.75, 34.58], [-5.42, 1.92, 34.59], [-4.77, 1.35, 32.2], [-7.87, 4.32, 32.2], [-5.88, 5.37, 31.01], [-4.11, 3.5, 31.0], [-6.26, 0.06, 28.67], [-9.21, 2.8, 28.83], [-7.36, 4.04, 27.64], [-5.64, 2.18, 27.29], [-7.07, -2.13, 45.86], [-10.36, 1.02, 46.59], [-8.49, 2.17, 45.38], [-6.7, 0.27, 45.25], [-8.72, -3.47, 42.83], [-11.84, -0.51, 42.93], [-9.87, 0.55, 41.72], [-8.09, -1.28, 41.73], [-7.43, -1.84, 39.34], [-10.53, 1.12, 39.33], [-8.54, 2.15, 38.15], [-6.76, 0.32, 38.16], [-8.77, -3.44, 35.77], [-11.86, -0.47, 35.76], [-9.87, 0.55, 34.58], [-8.09, -1.28, 34.59], [-7.43, -1.84, 32.2], [-10.53, 1.12, 32.2], [-8.5, 2.16, 31.15], [-6.77, 0.33, 31.1], [-8.72, -3.31, 28.59], [-11.95, -0.67, 28.68], [-9.81, 0.5, 28.19], [-8.14, -1.12, 27.51], [-11.96, 2.66, 45.86], [-13.02, -2.18, 46.59], [-11.15, -1.02, 45.38], [-9.37, -2.93, 45.25], [-13.6, 1.33, 42.83], [-14.5, -3.71, 42.93], [-12.54, -2.64, 41.72], [-10.75, -4.47, 41.73], [-10.1, -5.04, 39.34], [-13.2, -2.07, 39.33], [-11.21, -1.04, 38.15], [-9.42, -2.87, 38.16], [-13.65, 1.35, 35.77], [-14.53, -3.67, 35.76], [-12.54, -2.64, 34.58], [-10.75, -4.47, 34.59], [-10.1, -5.04, 32.2], [-13.2, -2.07, 32.2], [-11.18, -1.07, 31.09], [-9.42, -2.89, 31.02], [-13.69, 1.33, 28.78], [-14.22, -3.66, 28.56], [-11.96, -3.01, 27.47], [-10.28, -4.94, 27.31], [-14.63, -0.53, 45.86], [-15.69, -5.37, 46.59], [-13.82, -4.22, 45.38], [-12.04, -6.12, 45.25], [-16.27, -1.87, 42.83], [-1.62, 1.09, 42.93], [-15.2, -5.84, 41.72], [-15.64, 0.32, 41.73], [-14.99, -0.25, 39.34], [-15.86, -5.27, 39.33], [-13.87, -4.24, 38.15], [-12.09, -6.07, 38.16], [-16.32, -1.84, 35.77], [-1.65, 1.12, 35.76], [-15.2, -5.84, 34.58], [-15.64, 0.32, 34.59], [-14.99, -0.25, 32.2], [-15.86, -5.27, 32.2], [-13.87, -4.19, 31.03], [-12.11, -6.05, 31.1], [-16.1, -1.85, 28.5], [-1.75, 0.86, 28.51], [-15.17, -5.93, 28.13], [-15.67, 0.43, 27.49]], "relaxed_positions_A": [[-4.48, 5.14, 7.17], [-2.26, 7.45, 8.09], [-4.4, -0.47, 8.06], [-6.68, 0.95, 9.17], [-2.2, 1.04, 9.22], [-4.47, 2.96, 10.02], [-8.86, 2.89, 10.06], [-2.17, 5.42, 10.87], [-6.71, 5.44, 10.86], [-6.65, -0.03, 11.91], [-2.23, -0.03, 11.92], [-4.44, 1.83, 12.85], [-8.89, 1.83, 12.85], [-2.22, 3.63, 13.85], [-6.66, 3.63, 13.85], [-6.66, -1.85, 14.75], [-4.44, 6.14, 14.75], [-4.44, 0.65, 15.64], [-8.89, 0.65, 15.64], [-2.22, 2.45, 16.65], [-6.66, 2.45, 16.65], [-8.89, 4.25, 17.65], [-4.44, 4.25, 17.65], [-4.44, -1.24, 18.54], [-2.22, 6.75, 18.54], [-2.22, 1.27, 19.44], [-6.66, 1.27, 19.44], [-8.89, 3.04, 20.47], [-4.42, 3.07, 20.45], [-6.67, 4.82, 21.49], [-2.23, 4.88, 21.48], [-2.13, -0.56, 22.29], [-6.7, -0.69, 22.4], [-8.93, 1.8, 23.2], [-4.27, 1.87, 23.21], [-6.57, 3.45, 24.14], [-2.17, 3.95, 24.39], [-4.67, 5.58, 24.96], [-6.52, -3.2, 25.49], [-4.87, -0.36, 25.63], [-11.14, -2.85, 7.17], [-8.93, -0.54, 8.09], [-13.28, -0.47, 8.06], [-15.57, 0.95, 9.17], [-11.09, 1.04, 9.22], [-11.14, -5.03, 10.02], [-15.52, -5.1, 10.06], [-8.84, -2.57, 10.87], [-13.37, -2.55, 10.86], [-15.54, -0.03, 11.91], [-11.12, -0.03, 11.92], [-13.33, 1.83, 12.85], [-15.55, -6.16, 12.85], [-8.89, -4.36, 13.85], [-13.33, -4.36, 13.85], [-15.55, -1.85, 14.75], [-11.11, -1.85, 14.75], [-13.33, 0.65, 15.64], [-15.55, -7.34, 15.64], [-11.11, 2.45, 16.65], [-13.33, -5.54, 16.65], [-15.55, -3.74, 17.65], [-11.11, -3.74, 17.65], [-13.33, -1.24, 18.54], [-8.89, -1.24, 18.54], [-11.11, 1.27, 19.44], [-13.33, -6.72, 19.44], [-15.58, -4.92, 20.47], [-11.1, -4.92, 20.41], [-13.34, -3.11, 21.36], [-8.88, -3.16, 21.55], [-11.09, -0.6, 22.24], [-15.64, -0.55, 22.38], [-15.63, -6.01, 23.28], [-13.32, 1.91, 23.15], [-13.37, -4.25, 24.05], [-8.94, -4.36, 24.31], [-11.18, -2.43, 24.96], [-15.38, -2.51, 25.07], [-13.22, -0.04, 25.71], [-1.73, 4.25, 45.88], [-2.8, -0.59, 46.62], [-0.93, 0.57, 45.41], [-16.92, -1.34, 45.27], [-3.38, 2.92, 42.86], [-4.28, -2.11, 42.95], [-2.31, -1.05, 41.75], [-2.75, 5.11, 41.75], [-2.09, 4.54, 39.37], [-2.97, -0.48, 39.36], [-0.98, 0.55, 38.18], [-16.97, -1.28, 38.18], [-3.43, 2.94, 35.8], [-4.3, -2.08, 35.79], [-2.31, -1.05, 34.61], [-2.75, 5.11, 34.62], [-2.09, 4.54, 32.23], [-2.97, -0.48, 32.22], [-0.96, 0.48, 31.0], [-16.91, -1.34, 30.96], [-3.55, 2.76, 28.65], [-4.28, -1.82, 28.68], [-4.19, 6.34, 27.5], [-2.33, 4.63, 27.49], [-4.4, 1.06, 45.88], [-7.68, 4.21, 46.62], [-5.81, 5.36, 45.41], [-4.03, 3.46, 45.27], [-6.04, -0.28, 42.86], [-9.16, 2.68, 42.95], [-7.2, 3.74, 41.75], [-5.41, 1.91, 41.75], [-4.76, 1.35, 39.37], [-7.86, 4.31, 39.36], [-5.87, 5.34, 38.18], [-4.08, 3.51, 38.18], [-6.09, -0.25, 35.8], [-9.19, 2.72, 35.79], [-7.2, 3.74, 34.61], [-5.41, 1.91, 34.62], [-4.76, 1.35, 32.23], [-7.86, 4.31, 32.22], [-5.87, 5.36, 31.02], [-4.1, 3.49, 31.03], [-6.24, 0.03, 28.7], [-9.22, 2.82, 28.86], [-7.34, 4.02, 27.66], [-5.64, 2.16, 27.32], [-7.07, -2.14, 45.88], [-10.35, 1.01, 46.62], [-8.48, 2.17, 45.41], [-6.7, 0.26, 45.27], [-8.71, -3.47, 42.86], [-11.83, -0.52, 42.95], [-9.86, 0.55, 41.75], [-8.08, -1.28, 41.75], [-7.43, -1.85, 39.37], [-10.52, 1.12, 39.36], [-8.53, 2.15, 38.18], [-6.75, 0.32, 38.18], [-8.76, -3.45, 35.8], [-11.86, -0.48, 35.79], [-9.86, 0.55, 34.61], [-8.08, -1.28, 34.62], [-7.43, -1.85, 32.23], [-10.52, 1.12, 32.22], [-8.5, 2.16, 31.17], [-6.76, 0.33, 31.13], [-8.73, -3.3, 28.58], [-11.96, -0.67, 28.71], [-9.83, 0.52, 28.21], [-8.14, -1.09, 27.51], [-11.95, 2.66, 45.88], [-13.01, -2.18, 46.62], [-11.14, -1.03, 45.41], [-9.36, -2.93, 45.27], [-13.6, 1.32, 42.86], [-14.49, -3.71, 42.95], [-12.53, -2.65, 41.75], [-10.75, -4.48, 41.75], [-10.09, -5.05, 39.37], [-13.19, -2.08, 39.36], [-11.2, -1.05, 38.18], [-9.41, -2.88, 38.18], [-13.65, 1.35, 35.8], [-14.52, -3.68, 35.79], [-12.53, -2.65, 34.61], [-10.75, -4.48, 34.62], [-10.09, -5.05, 32.23], [-13.19, -2.08, 32.22], [-11.17, -1.08, 31.11], [-9.41, -2.9, 31.03], [-13.67, 1.34, 28.82], [-14.21, -3.66, 28.58], [-11.96, -3.0, 27.44], [-10.29, -4.95, 27.32], [-14.62, -0.54, 45.88], [-15.68, -5.38, 46.62], [-13.81, -4.23, 45.41], [-12.03, -6.13, 45.27], [-16.26, -1.88, 42.86], [-1.61, 1.08, 42.95], [-15.2, -5.84, 41.75], [-15.63, 0.32, 41.75], [-14.98, -0.25, 39.37], [-15.86, -5.27, 39.36], [-13.86, -4.25, 38.18], [-12.08, -6.08, 38.18], [-16.31, -1.85, 35.8], [-1.64, 1.12, 35.79], [-15.2, -5.84, 34.61], [-15.63, 0.32, 34.62], [-14.98, -0.25, 32.23], [-15.86, -5.27, 32.22], [-13.87, -4.2, 31.05], [-12.11, -6.05, 31.14], [-16.1, -1.85, 28.48], [-1.75, 0.84, 28.53], [-15.2, -5.89, 28.11], [-15.68, 0.45, 27.55]], "largest_force_eV_per_A": 0.051}, "notes_on_the_results": {"warnings": ["RbLaSe₂'s bare levels, and so the dipole, are those of its partly filled plane, and may be far from a real surface's. So may the line-up, where the crystals hardly bond."]}, "run_times": ["structure search with the learned potential PET-MAD and D3 (200 atoms): 408 s on 16 vCPUs (AMD EPYC).", "r²SCAN+rVV10 potentials and edges of a bulk crystal in our DFT code, 2 runs (4 atoms): 5 s each on 16 vCPUs (AMD EPYC, Intel Xeon).", "HSE06 band edges of a bulk crystal in our DFT code, 2 runs (4 atoms): 10 to 23 s each on 16 vCPUs (AMD EPYC, Intel Xeon).", "r²SCAN+rVV10 relaxation of a slab in our DFT code, 3 runs (80 to 200 atoms): 126 to 1,017 s each on 16 vCPUs (AMD EPYC, Intel Xeon).", "r²SCAN+rVV10 single point of a slab in our DFT code (200 atoms): 461 s on 60 vCPUs (Intel Xeon).", "r²SCAN+rVV10 single point of a slab in our DFT code, 2 runs (80 to 120 atoms): 91 to 158 s each on 16 vCPUs (AMD EPYC)."]}